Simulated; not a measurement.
{"material": "Pnma YScO₃(001) on Fd-3m MgAl₂O₄(110)", "family": "junctions of semiconductors and insulators", "design": {"substrate": "MgAl2O4", "film": "YScO3", "fit": 1}, "method": "One abrupt interface between two stoichiometric slabs in vacuum, at 0 K, with the film strained to the substrate. Indices are on the axes of each space group's standard setting. Each crystal was relaxed beforehand in r²SCAN+rVV10 in VASP. The learned potential PET-MAD ranked its faces and endings, and with D3 chose the arrangement, and but for magnetic metals and some other magnets set the film's thinning and inner displacements and each slab's far face, which DFT holds as they are. r²SCAN+rVV10 in our DFT code (PAW, 480 eV, dipole correction) relaxed up to 6 Å on each side of the interface, and the same atoms of each slab alone, for up to three pairs of endings. The values are those of the pair with the highest work of separation less the cost of its two cuts, which is the potential's less what the bare slabs gain in DFT. Band edges are those of the unstrained bulk crystals in HSE06, plus any spin–orbit shift from r²SCAN in VASP, lined up by the atoms' potentials in each slab's middle, and followed to the interface along any field there.", "check_against_measurements": {"summary": "The valence offsets were compared with published measurements on 103 pairs, whatever face was measured, and the conduction offsets on 40, many of them derived from measured gaps. They were 0.91 and 0.93 eV off (root mean square). Half of the valence offsets were within 0.38 eV, but 19 missed by over 1 eV, and the worst by 3.9 eV. Sorted afterwards, those with a face that is said to be made neutral by a partly filled plane, or with a warning of a field, did no better than predicting no change, and those with a gap of over 6 eV were about 1.2 eV off. The work and the dipole are unchecked. About a fifth of the library was added after this comparison: most of its magnets, ordered alloys and semimetals, every crystal of over 24 atoms, and those with Pr, Nd or a noble gas.", "properties": {"valence offset": {"bar": "missed, with a mean error in a change of 0.92 eV, against a bar of 0.35 and 1.76 for predicting no change", "least_change_taken_as_resolved": "0.95 eV"}, "conduction offset": {"bar": "missed, with a mean error in a change of 0.70 eV, against a bar of 0.35 and 1.42 for predicting no change", "least_change_taken_as_resolved": "0.95 eV"}}}, "known_limit": "Our DFT code often warns that a k-mesh, which is shifted off Γ, lacks the crystal's symmetry. For 107 bulk crystals with that warning, the HSE06 gaps were within 0.1 eV of VASP's. Its effect on the slabs is untested.", "warnings": ["Nothing tests how far the two crystals would react in time, or whether this interface could be grown. Other faces, endings or oxygen contents can give very different values."], "caution": "Some of these results are doubtful; see the notes after them.", "substrate": {"formula": "MgAl2O4", "space_group": "Fd-3m", "lattice_lengths_A": [8.062, 8.062, 8.062], "face": "(110)", "cells_in_the_ending": 1, "outer_planes_before_relaxing": "AlO, O at 0.3 Å, Mg₂Al₂O₄ at 1.6 Å, Al₂O₂ at 2.9 Å (the cut goes through a plane of Al₂O₂, and leaves it partly filled, with AlO)", "on_the_relaxed_bare_face": "each element's outermost atom lies at a depth of 0.0 Å for O, 0.3 Å for Al and 1.2 Å for Mg", "hse06_gap_eV": 7.27, "r2scan_rvv10_gap_without_spin_orbit_coupling_eV": 6.22, "spin_orbit_coupling_included": false, "bare_ionisation_energy_eV": 8.0, "bare_electron_affinity_eV": 0.73}, "film": {"formula": "YScO3", "space_group": "Pnma", "lattice_lengths_A": [5.715, 7.888, 5.417], "face": "(001)", "cells_in_the_ending": 1, "outer_planes_before_relaxing": "O₂, O at 0.3 Å, Y₂Sc₂ at 1.0 Å, O at 1.7 Å", "on_the_relaxed_bare_face": "each element's outermost atom lies at a depth of 0.0 Å for O, 0.7 Å for Y and 0.8 Å for Sc", "note": "The lattice lengths are the unstrained crystal's, and the bare levels the strained film's.", "hse06_gap_eV": 6.3, "r2scan_rvv10_gap_without_spin_orbit_coupling_eV": 5.03, "spin_orbit_coupling_included": true, "bare_ionisation_energy_eV": 6.71, "bare_electron_affinity_eV": 0.41}, "fit": "1 cell of YScO₃(001) on 1 of MgAl₂O₄(110), with [100] along [1-10], in 46.0 Å² and 168 atoms; the film is strained by +2.2% and −0.2% in the plane and −0.7% along its normal", "values": {"valence_offset_eV": 0.53, "conduction_offset_eV": -0.44, "work_of_separation_J_per_m2": 2.63, "shortest_distance_across_A": 1.77, "interface_dipole_eV": -0.77, "alignment": "straddling (type I), with the lower conduction edge in YScO₃ and the higher valence edge in YScO₃"}, "standard_errors": {}, "definitions": {"valence_offset_eV": "The film's valence edge less the substrate's.", "conduction_offset_eV": "The film's conduction edge less the substrate's.", "work_of_separation_J_per_m2": "The energy to part the interface into two relaxed slabs, with the film still strained.", "shortest_distance_across_A": "The shortest distance between an atom of the substrate and one of the film.", "interface_dipole_eV": "How far joining raises the film's levels against the substrate's, from where a common vacuum level puts them."}, "search": ["the learned potential PET-MAD, with D3's dispersion, relaxed 32 placings, and has a work of separation of 2.71 J/m² for this one", "MgAl₂O₄ ends, before relaxing and in one cell of its face, in AlO, O at 0.3 Å, Mg₂Al₂O₄ at 1.6 Å, Al₂O₂ at 2.9 Å (the cut goes through a plane of Al₂O₂, and leaves it partly filled, with AlO)", "YScO₃ ends, before relaxing and in one cell of its face, in O₂, O at 0.3 Å, Y₂Sc₂ at 1.0 Å, O at 1.7 Å"], "other_endings": [], "bonding": "shortest distance across 1.77 Å (O–Al, the film's atom first); contacts within 1.17 times their covalent radii and 0.7 Å of both atoms' shortest: O–Al 6.5 per nm² at 1.77–2.18 Å, Sc–O 4.4 per nm² at 2.00–2.02 Å, O–Mg 2.2 per nm² at 2.02 Å, Y–O 4.4 per nm² at 2.34–2.66 Å", "structure": {"cell_A": [[5.7, 0.0, 0.0], [0.0, 8.062, 0.0], [0.0, 0.0, 51.84]], "symbols": "O Al O Mg Mg Al Al O O O O O O Al Al O O Mg Mg Al Al O O O O O O Al Al O O Mg Mg Al Al O O O O O O Al Al O O Mg Mg Al Al O O O O O O Al Al O O Mg Mg Al Al O O O O O O Al Al O O Mg Mg Al Al O O O O O O Al Al O O Mg Mg Al Al O O O O O Al O O O O Y Sc Sc Y O O O O O O Y Sc Sc Y O O O O O O Y Sc Sc Y O O O O O O Y Sc Sc Y O O O O O O Y Sc Sc Y O O O O O O Y Sc Sc Y O O O O O O Y Sc Sc Y O O O", "substrate_atoms": 98, "positions_from_the_learned_potential_A": [[3.7, 4.55, 6.78], [3.01, 3.0, 7.11], [2.93, 1.2, 6.98], [2.95, 5.98, 7.98], [5.48, 4.13, 8.03], [1.57, 0.89, 8.26], [4.17, 0.88, 8.4], [4.21, 2.74, 8.44], [4.38, 7.2, 8.3], [1.48, 2.97, 8.04], [1.4, 7.17, 8.19], [2.78, 1.15, 9.6], [0.07, 0.91, 9.32], [0.06, 6.99, 9.47], [2.87, 3.04, 9.75], [2.86, 4.9, 9.73], [0.0, 5.12, 9.7], [0.01, 1.99, 10.98], [2.85, 7.97, 11.09], [4.29, 5.06, 11.02], [1.42, 5.05, 11.01], [1.26, 6.92, 11.01], [1.56, 3.14, 11.04], [4.46, 6.94, 11.03], [4.14, 3.13, 11.09], [5.7, 5.15, 12.29], [2.85, 4.93, 12.29], [2.85, 3.02, 12.45], [5.7, 7.05, 12.45], [0.0, 0.9, 12.6], [2.85, 1.12, 12.6], [2.85, 6.05, 13.87], [5.7, 4.03, 13.87], [1.43, 1.01, 13.87], [4.28, 1.01, 13.87], [4.12, 2.91, 13.87], [4.43, 7.16, 13.87], [1.58, 2.91, 13.87], [1.27, 7.16, 13.87], [2.85, 1.12, 15.14], [5.7, 0.9, 15.14], [0.0, 7.05, 15.3], [2.85, 3.02, 15.3], [2.85, 4.93, 15.45], [5.7, 5.15, 15.45], [5.7, 2.02, 16.72], [2.85, 0.0, 16.72], [4.28, 5.04, 16.72], [1.43, 5.04, 16.72], [1.27, 6.95, 16.72], [1.58, 3.13, 16.72], [4.43, 6.95, 16.72], [4.12, 3.13, 16.72], [0.0, 5.15, 18.0], [2.85, 4.93, 18.0], [2.85, 3.02, 18.15], [0.0, 7.05, 18.15], [5.7, 0.9, 18.3], [2.85, 1.12, 18.3], [2.85, 6.05, 19.57], [0.0, 4.03, 19.57], [1.43, 1.01, 19.57], [4.28, 1.01, 19.57], [4.12, 2.91, 19.57], [4.43, 7.16, 19.57], [1.58, 2.91, 19.57], [1.27, 7.16, 19.57], [2.85, 1.12, 20.85], [0.0, 0.9, 20.85], [0.0, 7.05, 21.0], [2.85, 3.02, 21.0], [2.85, 4.93, 21.15], [0.0, 5.15, 21.15], [5.7, 1.99, 22.45], [2.85, 8.06, 22.43], [4.29, 5.04, 22.42], [1.42, 5.05, 22.41], [1.27, 6.94, 22.41], [1.57, 3.12, 22.38], [4.44, 6.95, 22.46], [4.13, 3.13, 22.41], [5.7, 5.15, 23.72], [2.86, 4.88, 23.66], [2.83, 2.99, 23.74], [0.03, 7.04, 23.93], [0.01, 0.92, 24.08], [2.91, 1.16, 23.99], [2.87, 6.09, 25.13], [0.02, 4.21, 25.41], [1.45, 0.92, 25.29], [4.33, 1.0, 25.31], [4.25, 2.9, 25.38], [4.42, 7.2, 25.35], [1.55, 2.94, 25.15], [1.37, 7.18, 25.15], [2.92, 1.11, 26.48], [2.78, 3.16, 26.4], [3.15, 4.94, 26.64], [4.12, 1.16, 45.06], [4.12, 4.8, 45.06], [2.38, 7.01, 44.77], [5.09, 2.98, 44.35], [2.26, 5.04, 44.29], [2.26, 0.92, 44.28], [4.62, 7.02, 44.26], [1.68, 2.98, 43.99], [0.41, 0.39, 43.22], [0.4, 5.57, 43.22], [3.15, 0.49, 42.55], [3.14, 5.46, 42.54], [4.57, 2.98, 42.27], [1.69, 7.01, 41.78], [4.94, 5.02, 41.6], [4.94, 0.95, 41.6], [2.42, 2.98, 41.48], [5.23, 7.01, 40.91], [0.94, 1.57, 40.56], [0.94, 4.4, 40.56], [3.79, 1.52, 39.95], [3.79, 4.44, 39.95], [2.37, 7.01, 39.62], [5.26, 2.98, 39.04], [2.05, 5.0, 38.92], [2.05, 0.97, 38.92], [4.54, 7.01, 38.8], [1.72, 2.98, 38.23], [0.3, 0.41, 37.9], [0.3, 5.55, 37.9], [3.15, 0.41, 37.26], [3.16, 5.55, 37.26], [4.57, 2.98, 36.93], [1.69, 7.01, 36.35], [4.9, 5.0, 36.23], [4.9, 0.97, 36.23], [2.4, 2.98, 36.11], [5.22, 7.01, 35.54], [0.94, 1.52, 35.2], [0.94, 4.44, 35.21], [3.79, 1.52, 34.56], [3.79, 4.44, 34.56], [2.37, 7.01, 34.23], [5.26, 2.98, 33.66], [2.05, 5.0, 33.54], [2.05, 0.97, 33.54], [4.54, 7.01, 33.42], [1.72, 2.98, 32.84], [0.3, 0.41, 32.51], [0.3, 5.55, 32.51], [3.15, 0.38, 31.88], [3.17, 5.61, 31.91], [4.59, 2.97, 31.54], [1.67, 7.0, 31.01], [4.87, 5.04, 30.86], [4.86, 0.89, 30.82], [2.45, 2.97, 30.71], [5.3, 7.0, 29.97], [0.9, 1.49, 29.87], [0.94, 4.46, 29.95], [3.76, 1.55, 29.24], [3.77, 4.41, 29.31], [2.45, 7.03, 28.74], [5.36, 3.0, 28.49], [2.02, 5.08, 28.3], [2.03, 0.91, 28.27], [4.75, 6.85, 27.65], [1.86, 3.0, 27.9], [0.15, 0.92, 26.89], [0.19, 5.04, 27.25]], "relaxed_positions_A": [[3.7, 4.55, 6.78], [3.01, 3.0, 7.11], [2.93, 1.2, 6.98], [2.95, 5.98, 7.98], [5.48, 4.13, 8.03], [1.57, 0.89, 8.26], [4.17, 0.88, 8.4], [4.21, 2.74, 8.44], [4.38, 7.2, 8.3], [1.48, 2.97, 8.04], [1.4, 7.17, 8.19], [2.78, 1.15, 9.6], [0.07, 0.91, 9.32], [0.06, 6.99, 9.47], [2.87, 3.04, 9.75], [2.86, 4.9, 9.73], [0.0, 5.12, 9.7], [0.01, 1.99, 10.98], [2.85, 7.97, 11.09], [4.29, 5.06, 11.02], [1.42, 5.05, 11.01], [1.26, 6.92, 11.01], [1.56, 3.14, 11.04], [4.46, 6.94, 11.03], [4.14, 3.13, 11.09], [5.7, 5.15, 12.29], [2.85, 4.93, 12.29], [2.85, 3.02, 12.45], [5.7, 7.05, 12.45], [0.0, 0.9, 12.6], [2.85, 1.12, 12.6], [2.85, 6.05, 13.87], [5.7, 4.03, 13.87], [1.43, 1.01, 13.87], [4.28, 1.01, 13.87], [4.12, 2.91, 13.87], [4.43, 7.16, 13.87], [1.58, 2.91, 13.87], [1.27, 7.16, 13.87], [2.85, 1.12, 15.14], [5.7, 0.9, 15.14], [0.0, 7.05, 15.3], [2.85, 3.02, 15.3], [2.85, 4.93, 15.45], [5.7, 5.15, 15.45], [5.7, 2.02, 16.72], [2.85, 0.0, 16.72], [4.28, 5.04, 16.72], [1.43, 5.04, 16.72], [1.27, 6.95, 16.72], [1.58, 3.13, 16.72], [4.43, 6.95, 16.72], [4.12, 3.13, 16.72], [0.0, 5.15, 18.0], [2.85, 4.93, 18.0], [2.85, 3.02, 18.15], [0.0, 7.05, 18.15], [5.7, 0.9, 18.3], [2.85, 1.12, 18.3], [2.85, 6.05, 19.57], [0.0, 4.03, 19.57], [1.43, 1.01, 19.57], [4.28, 1.01, 19.57], [4.12, 2.91, 19.57], [4.43, 7.16, 19.57], [1.58, 2.91, 19.57], [1.27, 7.16, 19.57], [2.85, 1.12, 20.85], [0.0, 0.9, 20.85], [0.0, 7.05, 21.0], [2.85, 3.02, 21.0], [2.85, 4.93, 21.15], [0.0, 5.15, 21.15], [5.7, 1.99, 22.46], [2.85, 8.06, 22.44], [4.29, 5.04, 22.42], [1.42, 5.05, 22.41], [1.27, 6.94, 22.41], [1.57, 3.12, 22.38], [4.44, 6.95, 22.46], [4.13, 3.12, 22.41], [5.7, 5.15, 23.72], [2.86, 4.89, 23.66], [2.83, 2.99, 23.76], [0.03, 7.04, 23.94], [0.01, 0.92, 24.09], [2.9, 1.16, 24.0], [2.87, 6.09, 25.14], [0.02, 4.21, 25.42], [1.44, 0.92, 25.31], [4.34, 1.0, 25.32], [4.24, 2.9, 25.38], [4.42, 7.2, 25.36], [1.55, 2.95, 25.17], [1.37, 7.19, 25.17], [2.92, 1.11, 26.5], [2.78, 3.17, 26.42], [3.15, 4.94, 26.66], [4.12, 1.16, 45.07], [4.12, 4.79, 45.07], [2.38, 7.01, 44.78], [5.09, 2.98, 44.36], [2.26, 5.04, 44.3], [2.26, 0.91, 44.29], [4.62, 7.01, 44.27], [1.68, 2.97, 44.01], [0.41, 0.39, 43.23], [0.4, 5.56, 43.23], [3.15, 0.49, 42.56], [3.14, 5.45, 42.56], [4.57, 2.98, 42.28], [1.69, 7.0, 41.8], [4.94, 5.01, 41.61], [4.94, 0.94, 41.61], [2.42, 2.98, 41.5], [5.23, 7.01, 40.92], [0.94, 1.56, 40.57], [0.94, 4.39, 40.57], [3.79, 1.52, 39.96], [3.79, 4.43, 39.96], [2.37, 7.01, 39.63], [5.26, 2.98, 39.05], [2.05, 4.99, 38.93], [2.05, 0.96, 38.93], [4.54, 7.01, 38.81], [1.72, 2.98, 38.24], [0.31, 0.4, 37.91], [0.31, 5.55, 37.91], [3.15, 0.4, 37.27], [3.16, 5.55, 37.27], [4.57, 2.98, 36.94], [1.69, 7.01, 36.36], [4.9, 4.99, 36.24], [4.9, 0.96, 36.24], [2.41, 2.98, 36.12], [5.22, 7.01, 35.55], [0.94, 1.52, 35.22], [0.94, 4.43, 35.22], [3.79, 1.52, 34.58], [3.79, 4.43, 34.58], [2.37, 7.01, 34.25], [5.26, 2.98, 33.67], [2.05, 4.99, 33.55], [2.05, 0.96, 33.55], [4.54, 7.01, 33.43], [1.72, 2.98, 32.86], [0.31, 0.4, 32.53], [0.31, 5.55, 32.53], [3.15, 0.37, 31.89], [3.17, 5.6, 31.92], [4.59, 2.96, 31.55], [1.66, 6.99, 31.02], [4.87, 5.04, 30.87], [4.86, 0.88, 30.83], [2.45, 2.96, 30.72], [5.29, 7.0, 29.99], [0.9, 1.49, 29.87], [0.95, 4.47, 29.97], [3.76, 1.54, 29.25], [3.77, 4.4, 29.31], [2.46, 7.02, 28.76], [5.37, 2.99, 28.48], [2.02, 5.08, 28.32], [2.04, 0.91, 28.29], [4.74, 6.83, 27.65], [1.88, 3.0, 27.93], [0.15, 0.94, 26.88], [0.18, 5.02, 27.26]], "largest_force_eV_per_A": 0.031}, "notes_on_the_results": {"warnings": ["MgAl₂O₄'s bare levels, and so the dipole, are those of its partly filled plane, and may be far from a real surface's. So may the line-up, where the crystals hardly bond."]}, "run_times": ["structure search with the learned potential PET-MAD and D3 (168 atoms): 511 s on 16 vCPUs (AMD EPYC).", "r²SCAN+rVV10 potentials and edges of a bulk crystal in our DFT code, 2 runs (14 to 20 atoms): 4 to 13 s each on 16 vCPUs (AMD EPYC).", "HSE06 band edges of a bulk crystal in our DFT code (14 atoms): 11 s on 16 vCPUs (Intel Xeon).", "HSE06 band edges of a bulk crystal in our DFT code (20 atoms): 14 s on 60 vCPUs (AMD EPYC).", "r²SCAN+rVV10 relaxation of a slab in our DFT code, 3 runs (70 to 168 atoms): 63 to 157 s each on 16 vCPUs (AMD EPYC).", "r²SCAN+rVV10 single point of a slab in our DFT code, 3 runs (70 to 168 atoms): 46 to 130 s each on 16 vCPUs (AMD EPYC)."]}